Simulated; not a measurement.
{"material": "I-42d AgInS₂(110) on Cmcm DyCl₃(010)", "family": "junctions of semiconductors and insulators", "design": {"substrate": "DyCl3", "film": "AgInS2", "fit": 1}, "method": "One abrupt interface between two stoichiometric slabs in vacuum, at 0 K, with the film strained to the substrate. Indices are on the axes of each space group's standard setting. Each crystal was relaxed beforehand in r²SCAN+rVV10 in VASP. The learned potential PET-MAD ranked its faces and endings, and with D3 chose the arrangement, and but for magnetic metals and some other magnets set the film's thinning and inner displacements and each slab's far face, which DFT holds as they are. r²SCAN+rVV10 in our DFT code (PAW, 480 eV, dipole correction) relaxed up to 6 Å on each side of the interface, and the same atoms of each slab alone, for up to three pairs of endings. The values are those of the pair with the highest work of separation less the cost of its two cuts, which is the potential's less what the bare slabs gain in DFT. Band edges are those of the unstrained bulk crystals in HSE06, plus any spin–orbit shift from r²SCAN in VASP, lined up by the atoms' potentials in each slab's middle, and followed to the interface along any field there.", "check_against_measurements": {"summary": "The valence offsets were compared with published measurements on 103 pairs, whatever face was measured, and the conduction offsets on 40, many of them derived from measured gaps. They were 0.91 and 0.93 eV off (root mean square). Half of the valence offsets were within 0.38 eV, but 19 missed by over 1 eV, and the worst by 3.9 eV. Sorted afterwards, those with a face that is said to be made neutral by a partly filled plane, or with a warning of a field, did no better than predicting no change, and those with a gap of over 6 eV were about 1.2 eV off. The work and the dipole are unchecked. About a fifth of the library was added after this comparison: most of its magnets, ordered alloys and semimetals, every crystal of over 24 atoms, and those with Pr, Nd or a noble gas.", "properties": {"valence offset": {"bar": "missed, with a mean error in a change of 0.92 eV, against a bar of 0.35 and 1.76 for predicting no change", "least_change_taken_as_resolved": "0.95 eV"}, "conduction offset": {"bar": "missed, with a mean error in a change of 0.70 eV, against a bar of 0.35 and 1.42 for predicting no change", "least_change_taken_as_resolved": "0.95 eV"}}}, "known_limit": "Where our DFT code holds a lanthanide's 4f shell in the core, it uses pslibrary's PAW files with an added f projector. That projector was set by agreement with VASP, so a repeat in VASP isn't wholly independent. Our DFT code often warns that a k-mesh, which is shifted off Γ, lacks the crystal's symmetry. For 107 bulk crystals with that warning, the HSE06 gaps were within 0.1 eV of VASP's. Its effect on the slabs is untested.", "warnings": ["The 4f electrons of Dy are held in the core, as for a trivalent atom, by pslibrary's PAW files with an added f projector that was set by agreement with VASP.", "Nothing tests how far the two crystals would react in time, or whether this interface could be grown. Other faces, endings or oxygen contents can give very different values."], "substrate": {"formula": "DyCl3", "space_group": "Cmcm", "lattice_lengths_A": [3.777, 11.799, 8.463], "face": "(010)", "cells_in_the_ending": 1, "outer_planes_before_relaxing": "Cl, Cl₂ at 0.7 Å, Dy₂ at 1.9 Å", "on_the_relaxed_bare_face": "each element's outermost atom lies at a depth of 0.0 Å for Cl and 1.8 Å for Dy", "hse06_gap_eV": 4.78, "r2scan_rvv10_gap_without_spin_orbit_coupling_eV": 3.98, "spin_orbit_coupling_included": true, "bare_ionisation_energy_eV": 8.35, "bare_electron_affinity_eV": 3.57}, "film": {"formula": "AgInS2", "space_group": "I-42d", "lattice_lengths_A": [5.877, 5.877, 11.228], "face": "(110)", "cells_in_the_ending": 1, "outer_planes_before_relaxing": "AgInS₂, AgInS₂ at 2.1 Å", "on_the_relaxed_bare_face": "each element's outermost atom lies at a depth of 0.0 Å for S, 1.0 Å for In and 1.0 Å for Ag", "note": "The lattice lengths are the unstrained crystal's, and the bare levels the strained film's.", "hse06_gap_eV": 1.45, "r2scan_rvv10_gap_without_spin_orbit_coupling_eV": 0.78, "spin_orbit_coupling_included": true, "bare_ionisation_energy_eV": 6.35, "bare_electron_affinity_eV": 4.89}, "fit": "2 cells of AgInS₂(110) on 3 of DyCl₃(010), with [1-10] along [001], in 95.9 Å² and 184 atoms; the film is strained by +1.8% and +0.9% in the plane and −1.4% along its normal", "values": {"valence_offset_eV": 2.24, "conduction_offset_eV": -1.09, "work_of_separation_J_per_m2": 0.18, "shortest_distance_across_A": 3.37, "interface_dipole_eV": 0.23, "alignment": "straddling (type I), with the lower conduction edge in AgInS₂ and the higher valence edge in AgInS₂"}, "standard_errors": {}, "definitions": {"valence_offset_eV": "The film's valence edge less the substrate's.", "conduction_offset_eV": "The film's conduction edge less the substrate's.", "work_of_separation_J_per_m2": "The energy to part the interface into two relaxed slabs, with the film still strained.", "shortest_distance_across_A": "The shortest distance between an atom of the substrate and one of the film.", "interface_dipole_eV": "How far joining raises the film's levels against the substrate's, from where a common vacuum level puts them."}, "search": ["the learned potential PET-MAD, with D3's dispersion, relaxed 32 placings, and has a work of separation of 0.18 J/m² for this one", "DyCl₃ ends, before relaxing and in one cell of its face, in Cl, Cl₂ at 0.7 Å, Dy₂ at 1.9 Å", "AgInS₂ ends, before relaxing and in one cell of its face, in AgInS₂, AgInS₂ at 2.1 Å", "the potential has no spin, and was given Y in place of Dy"], "other_endings": [], "bonding": "shortest distance across 3.37 Å (In–Cl, the film's atom first); contacts within 1.17 times their covalent radii and 0.7 Å of both atoms' shortest: none", "structure": {"cell_A": [[0.0, 8.463, 0.0], [-11.331, 0.0, 0.0], [0.0, 0.0, 60.48]], "symbols": "Cl Cl Cl Dy Dy Cl Cl Cl Cl Cl Cl Dy Dy Cl Cl Cl Cl Cl Cl Dy Dy Cl Cl Cl Cl Cl Cl Dy Dy Cl Cl Cl Cl Cl Cl Dy Dy Cl Cl Cl Cl Cl Cl Dy Dy Cl Cl Cl Cl Cl Cl Dy Dy Cl Cl Cl Cl Cl Cl Dy Dy Cl Cl Cl Cl Cl Cl Dy Dy Cl Cl Cl Cl Cl Cl Dy Dy Cl Cl Cl Cl Cl Cl Dy Dy Cl Cl Cl Cl Cl Cl Dy Dy Cl Cl Cl S Ag In S S Ag In S S Ag In S S Ag In S S Ag In S S Ag In S S Ag In S S Ag In S S Ag In S S Ag In S S Ag In S S Ag In S S Ag In S S Ag In S S Ag In S S Ag In S S Ag In S S Ag In S S Ag In S S Ag In S S Ag In S S Ag In S", "substrate_atoms": 96, "positions_from_the_learned_potential_A": [[-5.67, 2.12, 7.56], [-3.78, 7.88, 8.29], [-3.78, 4.81, 8.3], [-7.55, 2.12, 9.41], [-5.67, 6.35, 9.63], [-5.66, 0.56, 10.72], [-5.66, 3.67, 10.72], [-3.78, 6.35, 11.47], [-7.55, 2.12, 13.48], [-5.67, 7.9, 14.21], [-5.67, 4.8, 14.21], [-5.67, 2.12, 15.34], [-7.55, 6.35, 15.5], [-7.55, 0.56, 16.63], [-7.55, 3.67, 16.63], [-5.67, 6.35, 17.35], [-5.67, 2.12, 19.38], [-3.78, 7.9, 20.11], [-3.78, 4.8, 20.11], [-7.55, 2.12, 21.24], [-5.67, 6.35, 21.4], [-5.67, 0.56, 22.52], [-5.67, 3.67, 22.52], [-3.78, 6.35, 23.25], [-7.55, 2.11, 25.24], [-5.67, 7.89, 26.02], [-5.66, 4.8, 26.02], [-5.66, 2.11, 27.1], [-7.56, 6.34, 27.33], [-7.55, 0.58, 28.42], [-7.55, 3.65, 28.39], [-5.66, 6.36, 29.2], [-1.89, 2.12, 7.56], [-11.33, 7.88, 8.29], [-0.0, 4.81, 8.3], [-3.78, 2.12, 9.41], [-1.89, 6.35, 9.63], [-1.89, 0.56, 10.72], [-1.89, 3.67, 10.72], [-0.0, 6.35, 11.47], [-3.78, 2.12, 13.48], [-1.89, 7.9, 14.21], [-1.89, 4.8, 14.21], [-1.89, 2.12, 15.34], [-3.78, 6.35, 15.5], [-3.78, 0.56, 16.63], [-3.78, 3.67, 16.63], [-1.89, 6.35, 17.35], [-1.89, 2.12, 19.38], [-0.0, 7.9, 20.11], [-0.0, 4.8, 20.11], [-3.78, 2.12, 21.24], [-1.89, 6.35, 21.4], [-1.89, 0.56, 22.52], [-1.89, 3.67, 22.52], [-0.0, 6.35, 23.25], [-3.76, 2.12, 25.27], [-1.89, 7.9, 26.02], [-1.88, 4.78, 26.03], [-1.89, 2.11, 27.15], [-3.77, 6.35, 27.31], [-3.79, 0.57, 28.44], [-3.79, 3.65, 28.46], [-1.89, 6.34, 29.14], [-9.44, 2.12, 7.56], [-7.55, 7.88, 8.29], [-7.55, 4.81, 8.3], [-0.0, 2.12, 9.41], [-9.44, 6.35, 9.63], [-9.44, 0.56, 10.72], [-9.44, 3.67, 10.72], [-7.55, 6.35, 11.47], [-11.33, 2.12, 13.48], [-9.44, 7.9, 14.21], [-9.44, 4.8, 14.21], [-9.44, 2.12, 15.34], [-11.33, 6.35, 15.5], [0.0, 0.56, 16.63], [0.0, 3.67, 16.63], [-9.44, 6.35, 17.35], [-9.44, 2.12, 19.38], [-7.55, 7.9, 20.11], [-7.55, 4.8, 20.11], [-11.33, 2.12, 21.24], [-9.44, 6.35, 21.4], [-9.44, 0.56, 22.52], [-9.44, 3.67, 22.52], [-7.55, 6.35, 23.25], [-0.02, 2.12, 25.27], [-9.43, 7.89, 26.0], [-9.45, 4.79, 26.01], [-9.44, 2.11, 27.09], [-11.33, 6.35, 27.31], [-11.31, 0.56, 28.43], [-11.32, 3.64, 28.47], [-9.45, 6.35, 29.17], [-7.49, 4.27, 52.92], [-6.56, 6.31, 51.92], [-0.91, 6.57, 51.92], [-7.56, 0.15, 52.42], [-10.28, 6.39, 50.45], [-8.64, 4.29, 50.68], [-9.01, 0.05, 50.44], [-4.57, 6.44, 50.35], [-7.52, 0.05, 48.44], [-0.51, 6.45, 48.38], [-6.1, 6.49, 48.4], [-7.5, 4.42, 48.37], [-4.67, 6.53, 46.38], [-8.97, 0.13, 46.35], [-8.95, 4.35, 46.34], [-10.33, 6.42, 46.3], [-7.49, 4.31, 44.34], [-6.14, 6.48, 44.28], [-0.45, 6.47, 44.29], [-7.51, 0.18, 44.26], [-10.34, 6.53, 42.28], [-8.97, 4.36, 42.25], [-8.95, 0.12, 42.24], [-4.66, 6.42, 42.2], [-7.49, 0.07, 40.24], [-0.48, 6.48, 40.18], [-6.12, 6.47, 40.2], [-7.51, 4.41, 40.16], [-4.67, 6.53, 38.18], [-8.97, 0.13, 38.15], [-8.95, 4.35, 38.14], [-10.33, 6.42, 38.1], [-7.44, 4.33, 36.17], [-6.11, 6.54, 36.03], [-0.44, 6.46, 36.09], [-7.51, 0.21, 36.06], [-10.25, 6.52, 34.14], [-8.63, 4.46, 33.94], [-8.99, 0.2, 34.05], [-4.63, 6.58, 33.93], [-7.6, 0.08, 32.03], [-6.54, 2.34, 32.54], [-6.58, 6.36, 32.45], [-7.6, 4.37, 31.68], [-1.83, 0.04, 52.92], [-0.89, 2.07, 51.92], [-6.57, 2.33, 51.92], [-1.89, 4.38, 52.42], [-4.61, 2.16, 50.45], [-2.97, 0.06, 50.68], [-3.34, 4.28, 50.44], [-10.24, 2.21, 50.35], [-1.85, 4.29, 48.44], [-6.17, 2.22, 48.38], [-0.44, 2.25, 48.4], [-1.83, 0.19, 48.37], [-10.34, 2.29, 46.38], [-3.31, 4.36, 46.35], [-3.29, 0.12, 46.34], [-4.66, 2.19, 46.3], [-1.83, 0.07, 44.34], [-0.48, 2.25, 44.28], [-6.12, 2.24, 44.29], [-1.84, 4.41, 44.26], [-4.67, 2.29, 42.28], [-3.31, 0.13, 42.25], [-3.29, 4.35, 42.24], [-10.33, 2.19, 42.2], [-1.83, 4.31, 40.24], [-6.14, 2.25, 40.18], [-0.45, 2.24, 40.2], [-1.84, 0.18, 40.16], [-10.34, 2.29, 38.18], [-3.31, 4.36, 38.15], [-3.29, 0.12, 38.14], [-4.66, 2.19, 38.1], [-1.85, 0.06, 36.11], [-0.56, 2.25, 36.09], [-6.09, 2.24, 36.08], [-1.88, 4.44, 36.05], [-4.57, 2.3, 34.12], [-2.99, 0.22, 33.78], [-3.34, 4.46, 34.02], [-10.25, 2.33, 34.09], [-1.85, 4.38, 32.07], [-0.86, 6.71, 32.53], [-0.84, 2.23, 32.58], [-1.79, 0.31, 31.59]], "relaxed_positions_A": [[-5.67, 2.12, 7.56], [-3.78, 7.88, 8.29], [-3.78, 4.81, 8.3], [-7.55, 2.12, 9.41], [-5.67, 6.35, 9.63], [-5.66, 0.56, 10.72], [-5.66, 3.67, 10.72], [-3.78, 6.35, 11.47], [-7.55, 2.12, 13.48], [-5.67, 7.9, 14.21], [-5.67, 4.8, 14.21], [-5.67, 2.12, 15.34], [-7.55, 6.35, 15.5], [-7.55, 0.56, 16.63], [-7.55, 3.67, 16.63], [-5.67, 6.35, 17.35], [-5.67, 2.12, 19.38], [-3.78, 7.9, 20.11], [-3.78, 4.8, 20.11], [-7.55, 2.12, 21.24], [-5.67, 6.35, 21.4], [-5.67, 0.56, 22.52], [-5.67, 3.67, 22.52], [-3.78, 6.35, 23.25], [-7.55, 2.11, 25.24], [-5.67, 7.89, 26.02], [-5.66, 4.8, 26.03], [-5.66, 2.11, 27.11], [-7.57, 6.35, 27.33], [-7.55, 0.58, 28.42], [-7.56, 3.66, 28.39], [-5.66, 6.36, 29.2], [-1.89, 2.12, 7.56], [-11.33, 7.88, 8.29], [-0.0, 4.81, 8.3], [-3.78, 2.12, 9.41], [-1.89, 6.35, 9.63], [-1.89, 0.56, 10.72], [-1.89, 3.67, 10.72], [-0.0, 6.35, 11.47], [-3.78, 2.12, 13.48], [-1.89, 7.9, 14.21], [-1.89, 4.8, 14.21], [-1.89, 2.12, 15.34], [-3.78, 6.35, 15.5], [-3.78, 0.56, 16.63], [-3.78, 3.67, 16.63], [-1.89, 6.35, 17.35], [-1.89, 2.12, 19.38], [0.0, 7.9, 20.11], [0.0, 4.8, 20.11], [-3.78, 2.12, 21.24], [-1.89, 6.35, 21.4], [-1.89, 0.56, 22.52], [-1.89, 3.67, 22.52], [0.0, 6.35, 23.25], [-3.77, 2.12, 25.27], [-1.89, 7.9, 26.02], [-1.89, 4.78, 26.03], [-1.89, 2.11, 27.15], [-3.77, 6.35, 27.31], [-3.79, 0.57, 28.43], [-3.79, 3.65, 28.45], [-1.89, 6.34, 29.13], [-9.44, 2.12, 7.56], [-7.55, 7.88, 8.29], [-7.55, 4.81, 8.3], [-0.0, 2.12, 9.41], [-9.44, 6.35, 9.63], [-9.44, 0.56, 10.72], [-9.44, 3.67, 10.72], [-7.55, 6.35, 11.47], [-11.33, 2.12, 13.48], [-9.44, 7.9, 14.21], [-9.44, 4.8, 14.21], [-9.44, 2.12, 15.34], [-11.33, 6.35, 15.5], [0.0, 0.56, 16.63], [0.0, 3.67, 16.63], [-9.44, 6.35, 17.35], [-9.44, 2.12, 19.38], [-7.55, 7.9, 20.11], [-7.55, 4.8, 20.11], [-11.33, 2.12, 21.24], [-9.44, 6.35, 21.4], [-9.44, 0.56, 22.52], [-9.44, 3.67, 22.52], [-7.55, 6.35, 23.25], [-0.02, 2.12, 25.27], [-9.43, 7.9, 26.01], [-9.45, 4.79, 26.01], [-9.44, 2.11, 27.1], [-11.33, 6.35, 27.31], [-11.31, 0.56, 28.42], [-11.32, 3.65, 28.46], [-9.45, 6.35, 29.17], [-7.48, 4.29, 52.91], [-6.54, 6.32, 51.91], [-0.9, 6.58, 51.92], [-7.54, 0.17, 52.42], [-10.27, 6.4, 50.45], [-8.63, 4.31, 50.68], [-9.0, 0.06, 50.44], [-4.56, 6.46, 50.35], [-7.51, 0.07, 48.43], [-0.5, 6.47, 48.38], [-6.09, 6.5, 48.39], [-7.49, 4.43, 48.36], [-4.66, 6.54, 46.38], [-8.96, 0.14, 46.35], [-8.94, 4.37, 46.34], [-10.32, 6.44, 46.3], [-7.48, 4.32, 44.33], [-6.13, 6.49, 44.28], [-0.44, 6.48, 44.29], [-7.5, 0.19, 44.25], [-10.33, 6.54, 42.28], [-8.96, 4.38, 42.25], [-8.94, 0.14, 42.24], [-4.65, 6.44, 42.2], [-7.48, 0.09, 40.24], [-0.47, 6.49, 40.18], [-6.11, 6.48, 40.19], [-7.5, 4.43, 40.15], [-4.66, 6.54, 38.18], [-8.96, 0.14, 38.15], [-8.94, 4.37, 38.14], [-10.32, 6.44, 38.1], [-7.45, 4.33, 36.15], [-6.1, 6.52, 36.05], [-0.44, 6.47, 36.1], [-7.5, 0.21, 36.06], [-10.27, 6.52, 34.12], [-8.67, 4.44, 33.91], [-8.99, 0.19, 34.05], [-4.62, 6.57, 33.94], [-7.58, 0.09, 32.02], [-6.54, 2.35, 32.53], [-6.56, 6.37, 32.44], [-7.59, 4.38, 31.68], [-1.82, 0.05, 52.91], [-0.88, 2.09, 51.91], [-6.56, 2.35, 51.92], [-1.88, 4.4, 52.42], [-4.6, 2.17, 50.45], [-2.96, 0.07, 50.68], [-3.33, 4.29, 50.44], [-10.23, 2.23, 50.35], [-1.84, 4.3, 48.43], [-6.16, 2.24, 48.38], [-0.43, 2.27, 48.39], [-1.82, 0.2, 48.36], [-10.33, 2.31, 46.38], [-3.3, 4.38, 46.35], [-3.27, 0.14, 46.34], [-4.65, 2.2, 46.3], [-1.82, 0.09, 44.33], [-0.47, 2.26, 44.28], [-6.11, 2.25, 44.29], [-1.83, 4.43, 44.25], [-4.66, 2.31, 42.28], [-3.3, 0.14, 42.25], [-3.27, 4.37, 42.24], [-10.32, 2.2, 42.2], [-1.82, 4.32, 40.24], [-6.13, 2.26, 40.18], [-0.44, 2.25, 40.19], [-1.83, 0.19, 40.15], [-10.33, 2.31, 38.18], [-3.3, 4.38, 38.15], [-3.27, 0.14, 38.14], [-4.65, 2.2, 38.1], [-1.85, 0.07, 36.1], [-0.53, 2.26, 36.11], [-6.09, 2.24, 36.09], [-1.86, 4.44, 36.05], [-4.58, 2.29, 34.11], [-3.0, 0.2, 33.78], [-3.34, 4.45, 34.03], [-10.25, 2.33, 34.09], [-1.85, 4.38, 32.06], [-0.86, 6.7, 32.5], [-0.83, 2.22, 32.58], [-1.81, 0.31, 31.59]], "largest_force_eV_per_A": 0.022}, "run_times": ["structure search with the learned potential PET-MAD and D3 (184 atoms): 373 s on 16 vCPUs (AMD EPYC).", "r²SCAN+rVV10 potentials and edges of a bulk crystal in our DFT code, 2 runs (8 atoms): 7 s each on 16 vCPUs (AMD EPYC).", "HSE06 band edges of a bulk crystal in our DFT code (8 atoms): 21 s on 16 vCPUs (AMD EPYC).", "HSE06 band edges of a bulk crystal in our DFT code (8 atoms): 20 s on 16 vCPUs (AMD EPYC).", "r²SCAN+rVV10 relaxation of a slab in our DFT code, 3 runs (88 to 184 atoms): 31 to 421 s each on 16 vCPUs (AMD EPYC, Intel Xeon).", "r²SCAN+rVV10 single point of a slab in our DFT code, 3 runs (88 to 184 atoms): 39 to 470 s each on 16 vCPUs (AMD EPYC, Intel Xeon)."]}